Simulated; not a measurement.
{"formula": "SrGd2PtO5", "space_group": "P4/mbm", "property": "orbital make-up of the electronic states", "method": {"name": "r²SCAN, with Löwdin's projections of the states", "program": "our DFT code", "known_error": "In our tests on 61 crystals, our DFT code and VASP agreed within 0.05 eV on a centre and 1 point on a share nine times in ten, but another choice of orbitals often changes a share by 10 to 60% of itself, and typically moves a centre by 0.1 eV, or by 0.3 for an early metal's d and 0.7 for a metal's p."}, "notes": ["Our DFT code projects the states on free atoms' orbitals, made orthogonal by Löwdin's method, and our own script averages over energy, so counts and shares are approximate.", "A shell's centre is the mean energy of the middle 80% of its filled states, over all its element's atoms, and its marks are the means around their 10% and 90% points. Its count includes its share of the bonds, so a formally empty shell has one too.", "What a shell has below the lowest energy that is counted, as in the 2s bands of N, O and F, is left out, so its count can be short.", "r²SCAN puts Gd's filled 4f states about 3 eV too high, and its empty ones too low.", "Energies are from the valence-band top, and states are counted down to −12 eV. A shell may have gaps between its marks, so its centre is a mean and needn't be a level. Weight in a distant band can pull a mark far out, and the centre too.", "The shares of the highest filled and the lowest empty state are means over any states that are degenerate with them. Those within 0.3 eV can differ, since a flatter band nearby can outweigh that state.", "The rest of the states lies in shells that aren't named, such as most elements' outer s, or in no orbital, as between the atoms. Most metals' empty p shells aren't projected on, so their neighbours' counts and shares take in part of that weight.", "The empty d shell of Sr is projected on for the shares, and not for the counts.", "The d shells of Sr and Gd are wide enough to take in part of the neighbours' states, so their weight in the filled states can be too high.", "These states are calculated without spin–orbit coupling, which would split Gd 4f and Pt 5d.", "The remaining notes are on the crystal's structure and ground state.", "The gap in r²SCAN is typically 20 to 30% too narrow, by our tests.", "With spin–orbit coupling a gap in r²SCAN is usually too narrow, so it needn't be nearer the real one than the gap without.", "r²SCAN can choose the wrong magnetic order, or give one to a crystal that really has none."], "structure": {"cell": {"a": 6.561, "c": 5.845}, "sites": [["Sr", "2a", 0, 0, 0], ["Gd", "4h", 0.1734, 0.6734, 0.5], ["Pt", "2d", 0, 0.5, 0], ["O", "2b", 0, 0, 0.5], ["O", "8k", 0.3559, 0.8559, 0.2531]], "relaxed_in": "r²SCAN", "starting_structure": "a guess, made by putting other elements into a known structure and scaling its cell"}, "values": {"filled_shells": {"Gd 5d": {"electrons_per_atom": 1.3, "centre_eV": -3.58, "lower_mark_eV": -5.8, "upper_mark_eV": -1.3}, "Gd 4f": {"electrons_per_atom": 7.1, "centre_eV": -3.36, "lower_mark_eV": -3.8, "upper_mark_eV": -2.8}, "Pt 5d": {"electrons_per_atom": 8.3, "centre_eV": -2.66, "lower_mark_eV": -5.9, "upper_mark_eV": -0.3}, "O 2p": {"electrons_per_atom": 5.0, "centre_eV": -3.23, "lower_mark_eV": -5.6, "upper_mark_eV": -0.9}}, "shares_within_0.3_eV_of_the_valence_band_top_percent": {"O 2p": 47, "Pt 5d": 47, "Gd 5d": 2, "Gd 4f": 1, "Sr 4d": 1, "the rest": 2}, "shares_within_0.3_eV_of_the_conduction_band_bottom_percent": {"Pt 5d": 26, "Gd 4f": 23, "Gd 5d": 19, "O 2p": 16, "Sr 4d": 6, "the rest": 10}, "shares_of_the_highest_filled_state_percent": {"Pt 5d": 56, "O 2p": 39, "Sr 4d": 2, "Gd 5d": 1, "the rest": 1}, "shares_of_the_lowest_empty_state_percent": {"Sr 4d": 34, "Gd 5d": 26, "Gd 4f": 22, "O 2p": 5, "the rest": 14}}, "ground_state": {"method": "r²SCAN", "program": "our DFT code", "energy_above_hull_meV_per_atom": 34, "magnetic_order": "antiferromagnetic"}, "run_times": {"this_property": ["Our DFT code, r²SCAN single point with density of states, 2 runs (18 atoms, 80 k-points, 810-point k-mesh for the density of states, spin-polarised): 57 to 82 s each on 16 vCPUs (Intel Xeon).", "Of these, the runs added for the analysis of the shells (methods run: r²SCAN) used 15 vCPU-minutes.", "Of these, the runs added for the analysis of the band edges (methods run: r²SCAN) used 22 vCPU-minutes.", "A calculation may also rest on runs that weren't added for it."]}}